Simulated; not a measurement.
{"formula": "Cs3SiTe3", "space_group": "C2/m", "property": "band gap", "method": {"name": "HSE06, without phonons or spin–orbit coupling, but for the values that name the coupling", "program": "our DFT code", "known_error": "In our tests on 150 semiconductors to which it gave 1 to 4 eV, HSE06 missed the measured gap by 0.3 eV on average, and was up to about 1 eV too narrow in ionic ones."}, "notes": ["HSE06's band edges were sought on its k-mesh, at points where the ground state's bands lie at or near their edges, and where its own levels pointed to a narrower gap. So a place that symmetry doesn't fix is usually taken from those bands, and is only rough.", "The change that spin–orbit coupling makes to the gap is from HSE06 made self-consistent with it.", "In our tests on 16 gaps under 4 eV, HSE06 with the coupling was 0.2 eV narrower than measured on average, and it can be 1 eV narrower in an ionic crystal.", "Coordinates of k are in the reciprocal axes of the conventional cell.", "The remaining notes are on the crystal's structure and ground state.", "Only estimates put some other structures of this formula higher, so one may still be lower. They rest partly on a stored DFT result in VASP's r²SCAN+rVV10, shifted by a fit to the scale of our DFT code's r²SCAN+rVV10, and partly on a structure that a learned potential relaxed, and DFT didn't."], "structure": {"cell": {"a": 10.192, "b": 14.688, "c": 9.303, "beta": 115.67}, "sites": [["Cs", "4e", 0.25, 0.25, 0], ["Cs", "4h", 0, 0.1664, 0.5], ["Cs", "4i", 0.2779, 0, 0.3234], ["Si", "4i", 0.3988, 0, 0.867], ["Te", "4i", 0.1531, 0, 0.8754], ["Te", "8j", 0.089, 0.3601, 0.2854]], "relaxed_in": "r²SCAN+rVV10", "starting_structure": "a guess, made by putting other elements into another crystal's structure, and relaxing or resizing it with learned potentials"}, "values": {"band_gap_eV": 2.5, "gap_type": "indirect", "valence_top_at": "zone-boundary point k = (0, 1, 0)", "conduction_bottom_at": "near k = (0.35, 0, 0.31)", "least_direct_gap_eV": 2.73, "least_direct_gap_at": "near k = (0.46, 0, 0.26)", "band_gap_with_spin_orbit_eV": 2.39, "least_direct_gap_with_spin_orbit_eV": 2.57}, "ground_state": {"method": "r²SCAN+rVV10", "program": "our DFT code", "energy_above_hull_meV_per_atom": 0, "band_gap_eV": 2.03, "band_gap_with_spin_orbit_eV": 1.94, "magnetic_order": "none"}, "run_times": {"this_property": ["Our DFT code, HSE06 single point with band energies (14 atoms, 20 k-points, bands at 5 k-points): 29 s on 32 vCPUs (Intel Xeon).", "Our DFT code, HSE06 single point with band energies (14 atoms, 9 k-points, bands at 3 k-points): 10 s on 16 vCPUs (AMD EPYC).", "Our DFT code, HSE06+SOC single point with band energies (14 atoms, 9 k-points, bands at 3 k-points): 1.9 min on 32 vCPUs (Intel Xeon).", "Together these used 80 vCPU-minutes."]}}